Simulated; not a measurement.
{"series": "Pairs of Cd on a site of Ga with a defect on a site of Ga in wurtzite GaN, at the charge 0", "what_changes": "the partner", "about": "These values are gathered from the members' own records, and the series may have further members that aren't given here. A pair of members is compared in the methods that have both. The methods disagree on it if two put it in opposite orders, each by more than any stated margin, and it's otherwise too close to tell if one is within that margin. Signs are counted likewise. A percentage is null where the mean size is within the margin. Agreement between methods doesn't show that they're right.", "quantities": [{"quantity": "the relaxation volume, in Å³", "methods_and_checks": ["Plane-wave PAW DFT, from supercells' stresses, with each method on its own lattice. Against measurements, and as a share of their mean size, HSE06 missed the volumes of 12 dopants in Si, Ge, GaAs and diamond by 20% on average, the pressure shifts of 16 levels in Si, Ge, GaAs and InP by 19%, and the traceless dipoles of 6 defects in Si and diamond by 26%, with every clear sign right. Most of those levels' shifts are largely the band's own. No other host was checked, and so no oxide or nitride."], "members": [{"member": "B on a site of Ga", "HSE06": -4.5, "DD-r²SCAN": -4.0, "HSEsol": -4.7}, {"member": "Ca on a site of Ga", "HSE06": 19.8, "DD-r²SCAN": 19.8, "HSEsol": 18.8}, {"member": "Cd on a site of Ga", "HSE06": 16.8, "DD-r²SCAN": 16.8, "r²SCAN": 16.2}, {"member": "Fe on a site of Ga", "HSE06": 8.2, "DD-r²SCAN": 8.5, "r²SCAN": 7.9}, {"member": "Ge on a site of Ga", "HSE06": 7.0, "DD-r²SCAN": 7.1, "r²SCAN": 7.3, "HSEsol": 6.8}, {"member": "Mg on a site of Ga", "HSE06": 11.9, "DD-r²SCAN": 11.9, "r²SCAN": 11.0}, {"member": "Mn on a site of Ga", "HSE06": 7.5, "DD-r²SCAN": 7.7, "r²SCAN": 7.5}, {"member": "Si on a site of Ga", "HSE06": 2.7, "DD-r²SCAN": 2.9, "r²SCAN": 2.9, "HSEsol": 2.6}, {"member": "Sn on a site of Ga", "HSE06": 14.7, "DD-r²SCAN": 14.7, "r²SCAN": 15.1, "HSEsol": 14.2}, {"member": "Zn on a site of Ga", "HSE06": 10.1, "DD-r²SCAN": 10.1, "r²SCAN": 9.2}], "agreement": {"margin": 0.7, "all methods": {"on_each_member's_sign": {"agree": 10, "disagree": 0}, "on_each_pair's_order": {"agree": 42, "disagree": 0, "too_close_to_tell": 3}}, "DD-r²SCAN against HSE06": {"on_each_member's_sign": {"agree": 10, "disagree": 0}, "on_each_pair's_order": {"agree": 43, "disagree": 0, "too_close_to_tell": 2}, "mean_difference": 0.13, "mean_absolute_difference_as_percent_of_the_mean_size": 1.3, "mean_absolute_difference_in_changes_between_members_as_percent_of_their_mean_size": 2.2}, "r²SCAN against HSE06": {"on_each_member's_sign": {"agree": 8, "disagree": 0}, "on_each_pair's_order": {"agree": 25, "disagree": 0, "too_close_to_tell": 3}, "mean_difference": -0.225, "mean_absolute_difference_as_percent_of_the_mean_size": 4.6, "mean_absolute_difference_in_changes_between_members_as_percent_of_their_mean_size": 11.7}, "HSEsol against HSE06": {"on_each_member's_sign": {"agree": 5, "disagree": 0}, "on_each_pair's_order": {"agree": 10, "disagree": 0}, "mean_difference": -0.4, "mean_absolute_difference_as_percent_of_the_mean_size": 4.1, "mean_absolute_difference_in_changes_between_members_as_percent_of_their_mean_size": 3.5}}}]}